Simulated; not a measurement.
{"property": "the segregation of a surface solute to a step, and its effect on the step's energy", "crystal": "fcc Cu", "terrace": "(100)", "step": "the step along [011]", "guest": "Ag", "series": ["Solutes at the step along [011] on Cu(100), by the guest", "Ag as a solute at steps, by the surface and its step"], "method": "Plane-wave PAW DFT in VASP 6.6.1, in r²SCAN+rVV10, PBEsol and RPBE, with the datasets Cu and Ag (made for PBE), a cutoff of 400 eV and 0.3 eV of first-order Methfessel–Paxton smearing, from which the energies are extrapolated to none. In rVV10, b is 11.95. PBEsol relaxed the atoms, keeping their symmetry, until no force passed 0.016 eV/Å, with rough real-space projectors and 12 k-points in the whole zone. Each method's energy is a single point on that structure, stretched to the method's own bulk lattice, on 39 k-points in PBEsol and as dense a mesh in the others. The runs have no spin. There is no spin–orbit, zero-point or thermal term. No reconstruction was tried, though some real faces and edges have one. The slab is a (9 -1 1) vicinal face of 81 atoms, about 6 layers thick with its lowest 39 atoms held, whose terraces are 11.4 Å wide. It has one guest in each 7.6 Å along the steps. The k-mesh is about 1.4 times as dense each way as our usual one. All sites share that cell and k-mesh, and the single points have a dipole correction.", "definitions": "The guest took the place of one Cu atom in the top layer: in the terrace's middle, in the step's edge, or in its foot, which is the lower terrace's first bare row. It was also added against the step, where the next row would begin, and in each sort of hollow in the terrace's middle. Those slabs have one more Cu atom, which is counted at the bulk metal's energy, as if it came from a kink. Deeper sites, kinks and pairs of guests weren't tried, and any of them may lie lower. The binding is the lowest energy in the terrace's middle less the lowest at the step, so a positive one means that the guest gathers at steps. The ratio of occupancies is the Boltzmann factor of that alone, for dilute guests in equilibrium. The change in the step's energy is for moving one guest from the terraces to each 7.6 Å of step. Distances are PBEsol's, with the edge and the terrace's plane taken at the unrelaxed sites, and neighbours' coordinates are along the step, across it towards the lower terrace, and up from the terrace. A change in the work function is from the clean slab's, is converged only to about 0.04 eV, and is left out where a run's density hadn't settled enough for that.", "known_errors": "This method missed our check against 30 observations of whether a guest gathers at steps, which asked it to beat always guessing steps. The sign of r²SCAN+rVV10's binding was right in 27 of the 29 that it was run on, and PBEsol's and RPBE's in 28 of 30, exactly as many as by that guess. Every wrong sign was that of a binding within about 0.06 eV of zero, and r²SCAN+rVV10's for Fe in Pt compared unlike magnetic states. The test is weak: only two of the observed guests stay on terraces, several were seen as rows and not as single atoms, and it doesn't test the binding's size. Those counts are for our usual k-mesh. On a denser one, r²SCAN+rVV10's binding of S on Cu(100) goes from just under zero to 0.02 eV, which makes that sign wrong too. The cell's size is the largest numerical error that we found. In PBEsol tests of guests on Cu, Mo and Ru, terraces about 1.5 times as wide moved the binding by 0.01 to 0.12 eV, which is 5 to 40% of those over 0.1 eV. From five to seven layers, that of Cu in Mo ranged from 0.30 to 0.35 eV. From five to eight, that of In in Cu fell from 0.13 to 0.09 eV, though on a denser k-mesh only from 0.11 to 0.10. Denser meshes moved four guests' bindings by at most 0.02 eV (17%), but that of S on a thinner slab of Cu(100) from 0.03 to 0.06 eV. For 40 guests on Cu and Ag that we chose for their sensitivity to the mesh, one 1.4 times as dense each way as our usual one moved the bindings by a median of 0.03 eV and by at most 0.05 eV, and those over 0.1 eV by 4 to 30%. On Al, a mesh 1.7 times as dense each way as our usual one moved them by up to 0.05 eV, which took that of Ag from 0.25 to 0.20 eV (20%). Relaxing in each method moved those of In and O on Cu, which have no spin, by under 0.01 eV (5%). In r²SCAN+rVV10 it lowered that of Mo in Cu, whose moment differs between methods, by 0.03 eV (19%). Randomly moved starts found no lower site in four cases.", "binding_to_the_step_eV": {"r²SCAN+rVV10": 0.03, "PBEsol": 0.03, "RPBE": 0.05}, "agreement": "Its sign is too close to tell in at least one method, which is within 0.05 eV of zero.", "energies_relative_to_that_in_the_terrace_eV": {"in the edge": {"r²SCAN+rVV10": -0.03, "PBEsol": -0.03, "RPBE": -0.05}, "in the foot": {"r²SCAN+rVV10": 0.23, "PBEsol": 0.2, "RPBE": 0.21}, "added against the step": {"r²SCAN+rVV10": 0.08, "PBEsol": 0.11, "RPBE": 0.01}, "added on the terrace": {"r²SCAN+rVV10": 0.51, "PBEsol": 0.54, "RPBE": 0.31}}, "lowest_at_the_step": {"r²SCAN+rVV10": "in the edge", "PBEsol": "in the edge", "RPBE": "in the edge"}, "check_of_the_k_mesh": "On the relaxations' mesh, which is about 2.1 times as coarse each way, PBEsol's binding changes by -1 meV (2%), and its energies relative to the terrace by up to 25 meV.", "log10_of_the_ratio_of_the_best_step_site's_occupancy_to_the_best_terrace_site's": {"25 °C": {"r²SCAN+rVV10": 0.5, "PBEsol": 0.5, "RPBE": 0.8}, "200 °C": {"r²SCAN+rVV10": 0.3, "PBEsol": 0.3, "RPBE": 0.5}, "400 °C": {"r²SCAN+rVV10": 0.2, "PBEsol": 0.2, "RPBE": 0.4}}, "change_in_the_step's_energy_at_this_coverage_meV_per_ang": {"r²SCAN+rVV10": -4, "PBEsol": -4, "RPBE": -6}, "clean_step_energy_from_thicker_slabs_meV_per_ang": {"r²SCAN+rVV10": 71, "PBEsol": 65, "RPBE": 46}, "sites": [{"site": 1, "place": "in the terrace", "nearest_atoms": "4 Cu of the terrace at 2.59 to 2.61 Å and 4 Cu beneath the surface at 2.69 to 2.70 Å", "above_the_terrace's_plane_ang": 0.25, "energy_relative_to_that_in_the_terrace_eV": {"r²SCAN+rVV10": 0.0, "PBEsol": 0.0, "RPBE": 0.0}, "neighbours_from_the_guest_ang": ["Cu 2.57 0.00 -0.31", "Cu -2.57 0.00 -0.31", "Cu 0.00 -2.59 -0.27", "Cu 0.00 2.59 -0.31", "Cu -1.26 -1.27 -2.01", "Cu 1.26 -1.27 -2.01", "Cu -1.26 1.26 -2.03", "Cu 1.26 1.26 -2.03"]}, {"site": 2, "place": "in the edge", "nearest_atoms": "2 Cu of the edge at 2.59 Å, 1 Cu of the terrace at 2.61 Å, 2 Cu beneath the surface at 2.65 Å and 2 Cu of the foot at 2.65 Å", "beyond_the_edge_ang": -0.01, "above_the_edge_ang": 0.19, "energy_relative_to_that_in_the_terrace_eV": {"r²SCAN+rVV10": -0.03, "PBEsol": -0.03, "RPBE": -0.05}, "change_in_the_work_function_eV": {"PBEsol": -0.06}, "neighbours_from_the_guest_ang": ["Cu 2.57 -0.04 -0.29", "Cu -2.57 -0.04 -0.29", "Cu 0.00 -2.60 -0.24", "Cu -1.25 -1.25 -1.97", "Cu 1.25 -1.25 -1.97", "Cu -1.27 1.32 -1.92", "Cu 1.27 1.32 -1.92"]}, {"site": 3, "place": "in the foot", "nearest_atoms": "1 Cu of the terrace at 2.54 Å, 2 Cu of the edge at 2.56 Å, 2 Cu of the foot at 2.58 Å and 5 Cu beneath the surface at 2.64 to 2.79 Å", "beyond_the_edge_ang": 1.43, "above_the_edge_ang": -1.5, "energy_relative_to_that_in_the_terrace_eV": {"r²SCAN+rVV10": 0.23, "PBEsol": 0.2, "RPBE": 0.21}, "neighbours_from_the_guest_ang": ["Cu 0.00 2.52 -0.32", "Cu 1.31 -1.61 1.50", "Cu -1.31 -1.61 1.50", "Cu 2.56 -0.16 -0.21", "Cu -2.56 -0.16 -0.21", "Cu -1.27 1.10 -2.04", "Cu 1.27 1.10 -2.04", "Cu 0.00 -2.72 -0.27", "Cu 1.26 -1.42 -2.05", "Cu -1.26 -1.42 -2.05"]}, {"site": 4, "place": "added against the step", "nearest_atoms": "2 Cu of the foot at 2.57 Å, 1 Cu of the edge at 2.60 Å and 2 Cu of the terrace at 2.62 Å", "beyond_the_edge_ang": 2.51, "above_the_edge_ang": 0.12, "energy_relative_to_that_in_the_terrace_eV": {"r²SCAN+rVV10": 0.08, "PBEsol": 0.11, "RPBE": 0.01}, "neighbours_from_the_guest_ang": ["Cu -1.29 -1.23 -1.86", "Cu 1.29 -1.23 -1.86", "Cu 0.00 -2.59 -0.18", "Cu -1.27 1.30 -1.90", "Cu 1.27 1.30 -1.90"]}, {"site": 5, "place": "added on the terrace", "nearest_atoms": "4 Cu of the terrace at 2.56 Å", "above_the_terrace's_plane_ang": 1.8, "energy_relative_to_that_in_the_terrace_eV": {"r²SCAN+rVV10": 0.51, "PBEsol": 0.54, "RPBE": 0.31}, "neighbours_from_the_guest_ang": ["Cu 1.28 -1.27 -1.81", "Cu -1.28 -1.27 -1.81", "Cu 1.28 1.27 -1.82", "Cu -1.28 1.27 -1.82"]}], "clean_slab_in_PBEsol": {"work_function_eV": 4.59, "atom_of_the_terrace": {"neighbours_within_3.0_ang": 8, "filled_d_states'_centre_relative_to_the_Fermi_level_eV": -2.44}, "atom_of_the_foot": {"neighbours_within_3.0_ang": 10, "filled_d_states'_centre_relative_to_the_Fermi_level_eV": -2.66}, "atom_of_the_edge": {"neighbours_within_3.0_ang": 7, "filled_d_states'_centre_relative_to_the_Fermi_level_eV": -2.41}}, "bulk_lattices_ang": {"r²SCAN+rVV10": {"a": 3.571}, "PBEsol": {"a": 3.57}, "RPBE": {"a": 3.677}}, "run_times": ["r²SCAN+rVV10 fit of a bulk lattice, in VASP (1 atoms): 269 s on 16 vCPUs (AMD EPYC).", "PBEsol fit of a bulk lattice, in VASP (1 atoms): 50 s on 16 vCPUs (AMD EPYC).", "RPBE fit of a bulk lattice, in VASP (1 atoms): 55 s on 16 vCPUs (AMD EPYC).", "PBEsol relaxation of a slab, in VASP (27 atoms): 529 s on 16 vCPUs (AMD EPYC).", "PBEsol relaxation of a slab, in VASP, 5 runs (81 to 82 atoms): 1,391 to 1,876 s each on 32 vCPUs (AMD EPYC).", "PBEsol single point of a slab, in VASP, 7 runs (81 to 82 atoms): 876 to 2,478 s each on 32 vCPUs (AMD EPYC, Intel Xeon).", "r²SCAN+rVV10 single point of a slab, in VASP, 5 runs (81 to 82 atoms): 1,876 to 2,908 s each on 32 vCPUs (AMD EPYC).", "RPBE single point of a slab, in VASP, 5 runs (81 to 82 atoms): 1,166 to 1,829 s each on 32 vCPUs (AMD EPYC, Intel Xeon)."]}